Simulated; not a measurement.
{"material": "Ccce AuSn₄(010) on Fm-3m SrS(100)", "family": "metals on semiconductors and insulators", "design": {"substrate": "SrS", "film": "AuSn4", "fit": 1}, "method": "One abrupt interface between two stoichiometric slabs in vacuum, at 0 K, with the film strained to the substrate. Each crystal was relaxed beforehand in r²SCAN+rVV10 in VASP. The learned potential PET-MAD ranked its faces and endings, and with D3 chose the arrangement, and but for a ferromagnet set the film's thinning and inner displacements and each slab's far face, which DFT holds as they are. r²SCAN+rVV10 in our DFT code (PAW, 480 eV, dipole correction) relaxed up to 6 Å on each side of the interface, and the same atoms of each slab alone, for up to three pairs of endings. The values are those of the pair with the highest work of separation less what its two cuts cost in the potential. Band edges are those of the unstrained bulk crystals in HSE06, plus any spin–orbit shift from r²SCAN in VASP, lined up by the atoms' potentials in each slab's middle, and followed to the interface along any field there.", "check_against_measurements": {"summary": "The barriers were compared with published measurements on 249 pairs, whatever face was measured and with a pair's two barriers related by its measured gap, and were 0.45 eV off for electrons and 0.53 for holes (root mean square), with the largest misses on wide gaps. Their differences between two substrates under one metal beat predicting none, though for electrons only narrowly without the gaps of over 5 eV, but those between two metals on one substrate didn't: they were 0.44 eV off against 0.38, though 70% of those measured at 0.2 eV or more had the right sign. The works were compared with those of 62 pairs, mostly from liquid drops on ceramics or glass and then raised by 28% (the median by which the solid metals' calculated surface energies exceed their liquids' measured surface tensions), and were 0.76 J/m² too high on average, most of all on nitrides, SiC and diamond, and their differences were worse than predicting none (1.04 against 0.54 J/m²). The dipole is unchecked. Where two metals' barriers were calculated to differ by 0.65 eV or more, the measured difference was typically a third of that, so a ranking of metals is the calculation's, and may not hold in real contacts. The 25 electron barriers that were calculated at 0.6 eV or less, with 1.5 eV or more for holes, were 0.5 eV too low on average. About a fifth of the library was added after this comparison: most of its magnets, ordered alloys and semimetals, every crystal of over 24 atoms, and those with Pr, Nd or a noble gas. Eleven electron barriers with those metals, seven of them Cr's, were then 0.77 eV off, or 0.43 without Cr on BN, which was 2.2 eV too low. Three more were stopped unfinished.", "properties": {"electron barrier": {"bar": "missed, with an error in a change of substrate of 0.63 eV, against a bar of 0.40 and 1.31 for predicting no change", "least_change_taken_as_resolved": "0.65 eV"}, "hole barrier": {"bar": "missed, with an error in a change of substrate of 0.80 eV, against a bar of 0.40 and 1.71 for predicting no change", "least_change_taken_as_resolved": "0.8 eV"}}, "failed": {"a barrier's change between two metals on one substrate": "an error of 0.44 eV, against a bar of 0.40 and 0.38 for predicting no change", "work of separation": "an error in a change of 1.04 J/m², against a bar of 0.45 and 0.54 for predicting no change"}}, "known_limit": "Against measurements of liquid metals on crystals with a gap, this method's works of separation did worse than predicting no change. They are those of ideal, clean faces, and can be many times the measured ones, above all on diamond, SiC and nitrides. Our DFT code often warns that a k-mesh, which is shifted off Γ, lacks the crystal's symmetry. For 107 bulk crystals with that warning, the HSE06 gaps were within 0.1 eV of VASP's. Its effect on the slabs is untested.", "warnings": ["Nothing tests whether the two crystals would react, or whether this interface could be grown. Other faces, endings or oxygen contents can give very different values."], "caution": "Some of these results are doubtful; see the notes after them.", "substrate": {"formula": "SrS", "space_group": "Fm-3m", "lattice_lengths_A": [6.025, 6.025, 6.025], "face": "(100)", "cells_in_the_ending": 1, "outer_planes_before_relaxing": "SrS, SrS at 3.0 Å", "hse06_gap_eV": 3.42, "spin_orbit_coupling_included": true, "bare_ionisation_energy_eV": 5.1, "bare_electron_affinity_eV": 1.68}, "film": {"formula": "AuSn4", "space_group": "Ccce", "lattice_lengths_A": [6.533, 11.803, 6.516], "face": "(010)", "cells_in_the_ending": 1, "outer_planes_before_relaxing": "Au, Sn₄ at 1.5 Å", "bare_work_function_eV": 4.46}, "fit": "2 cells of AuSn₄(010) on 5 of SrS(100), with [10-1] along [01-3], in 90.7 Å² and 100 atoms; the film is strained by +3.4% and +3.1% in the plane and −3.7% along its normal", "values": {"electron_barrier_eV": 1.57, "hole_barrier_eV": 1.84, "work_of_separation_J_per_m2": 0.51, "shortest_distance_across_A": 2.66, "interface_dipole_eV": 1.21}, "standard_errors": {}, "definitions": {"electron_barrier_eV": "The substrate's conduction edge less the Fermi level.", "hole_barrier_eV": "The Fermi level less the substrate's valence edge.", "work_of_separation_J_per_m2": "The energy to part the interface into two relaxed slabs, with the film still strained.", "shortest_distance_across_A": "The shortest distance between an atom of the substrate and one of the film.", "interface_dipole_eV": "How far joining raises the film's levels against the substrate's, from where a common vacuum level puts them."}, "search": ["the learned potential PET-MAD, with D3's dispersion, relaxed 32 placings, and has a work of separation of 0.49 J/m² for this one", "SrS ends, before relaxing and in one cell of its face, in SrS, SrS at 3.0 Å", "AuSn₄ ends, before relaxing and in one cell of its face, in Au, Sn₄ at 1.5 Å"], "other_endings": [], "bonding": "shortest distance across 2.66 Å (Sn–S, the film's atom first); contacts within 1.17 times their covalent radii and 0.7 Å of both atoms' shortest: Sn–S 1.1 per nm² at 2.66 Å, Au–S 1.1 per nm² at 2.74 Å, Au–Sr 1.1 per nm² at 3.24 Å, Sn–Sr 5.5 per nm² at 3.55–3.85 Å", "structure": {"cell_A": [[4.26, 8.521, 0.0], [-8.521, 4.26, 0.0], [0.0, 0.0, 40.32]], "symbols": "Sr S Sr S Sr S Sr S Sr S Sr S Sr S Sr S Sr S Sr S Sr S Sr S Sr S Sr S Sr S Sr S Sr S Sr S Sr S Sr S Sr S Sr S Sr S Sr S Sr S Sr S Sr S Sr S Sr S Sr S Au Sn Sn Sn Sn Sn Sn Sn Sn Au Au Sn Sn Sn Sn Sn Sn Sn Sn Au Au Sn Sn Sn Sn Sn Sn Sn Sn Au Au Sn Sn Sn Sn Sn Sn Sn Sn Au", "substrate_atoms": 60, "positions_from_the_learned_potential_A": [[-2.13, 6.39, 6.59], [-4.26, 8.52, 6.55], [-4.26, 4.26, 9.53], [-2.13, 6.39, 9.55], [-2.13, 6.39, 12.56], [-4.26, 4.26, 12.56], [-4.26, 4.26, 15.57], [-2.13, 6.39, 15.57], [-2.12, 6.38, 18.59], [-4.28, 4.25, 18.6], [-4.23, 4.29, 21.63], [-2.11, 6.39, 21.53], [-2.13, 10.65, 6.59], [-8.52, 4.26, 6.55], [-4.26, 8.52, 9.53], [-2.13, 10.65, 9.55], [-2.13, 10.65, 12.56], [-4.26, 8.52, 12.56], [-4.26, 8.52, 15.57], [-2.13, 10.65, 15.57], [-2.13, 10.64, 18.59], [-4.25, 8.52, 18.58], [-4.3, 8.44, 21.58], [-2.15, 10.62, 21.66], [-6.39, 6.39, 6.59], [0.0, 4.26, 6.55], [-8.52, 4.26, 9.53], [-6.39, 6.39, 9.55], [-6.39, 6.39, 12.56], [0.0, 0.0, 12.56], [0.0, 0.0, 15.57], [-6.39, 6.39, 15.57], [-6.39, 6.39, 18.55], [-4.25, 12.77, 18.59], [4.19, 8.55, 21.6], [-6.41, 6.36, 21.45], [2.13, 6.39, 6.59], [0.0, 8.52, 6.55], [0.0, 4.26, 9.53], [2.13, 6.39, 9.55], [2.13, 6.39, 12.56], [-0.0, 4.26, 12.56], [-0.0, 4.26, 15.57], [2.13, 6.39, 15.57], [2.13, 6.39, 18.58], [0.0, 4.26, 18.58], [0.01, 4.27, 21.61], [2.16, 6.37, 21.5], [-2.13, 2.13, 6.59], [-4.26, 4.26, 6.55], [0.0, 8.52, 9.53], [-2.13, 2.13, 9.55], [-2.13, 2.13, 12.56], [-0.0, 8.52, 12.56], [-0.0, 8.52, 15.57], [-2.13, 2.13, 15.57], [-2.13, 2.13, 18.59], [-0.01, 8.53, 18.6], [0.07, 8.47, 21.66], [-2.13, 2.16, 21.53], [-4.03, 10.95, 33.77], [-1.63, 9.74, 33.48], [2.09, 7.9, 33.5], [-0.69, 6.96, 33.54], [-3.11, 2.16, 33.56], [-2.64, 10.27, 30.69], [3.1, 7.4, 30.7], [-0.45, 7.47, 30.67], [-3.34, 1.68, 30.68], [-0.83, 1.37, 29.23], [1.3, 5.63, 29.22], [-1.2, 5.94, 27.79], [-2.59, 3.23, 27.79], [-1.2, 9.54, 27.65], [1.58, 8.16, 27.78], [-1.14, 6.45, 24.87], [-2.88, 2.77, 24.88], [-2.38, 10.27, 24.33], [2.46, 7.7, 24.98], [-0.03, 8.95, 24.88], [-1.9, 4.56, 33.77], [0.5, 3.35, 33.48], [-4.3, 5.77, 33.5], [-7.08, 4.83, 33.54], [-5.24, 8.55, 33.56], [-0.51, 3.88, 30.69], [-3.29, 5.27, 30.7], [-6.84, 5.34, 30.67], [-5.47, 8.07, 30.68], [-2.96, 7.76, 29.23], [-5.09, 3.5, 29.22], [-3.36, 12.3, 27.78], [-4.68, 9.56, 27.74], [0.98, 3.14, 27.79], [-4.8, 6.0, 27.78], [-7.5, 4.49, 24.99], [-5.14, 9.16, 24.91], [-0.06, 3.66, 25.1], [-3.94, 5.6, 25.02], [-6.26, 6.8, 24.05]], "relaxed_positions_A": [[-2.13, 6.39, 6.59], [-4.26, 8.52, 6.55], [-4.26, 4.26, 9.53], [-2.13, 6.39, 9.55], [-2.13, 6.39, 12.56], [-4.26, 4.26, 12.56], [-4.26, 4.26, 15.57], [-2.13, 6.39, 15.57], [-2.12, 6.39, 18.58], [-4.27, 4.25, 18.6], [-4.22, 4.29, 21.61], [-2.11, 6.4, 21.55], [-2.13, 10.65, 6.59], [-8.52, 4.26, 6.55], [-4.26, 8.52, 9.53], [-2.13, 10.65, 9.55], [-2.13, 10.65, 12.56], [-4.26, 8.52, 12.56], [-4.26, 8.52, 15.57], [-2.13, 10.65, 15.57], [-2.13, 10.64, 18.57], [-4.25, 8.52, 18.57], [-4.3, 8.45, 21.55], [-2.15, 10.63, 21.63], [-6.39, 6.39, 6.59], [0.0, 4.26, 6.55], [-8.52, 4.26, 9.53], [-6.39, 6.39, 9.55], [-6.39, 6.39, 12.56], [0.0, 0.0, 12.56], [0.0, 0.0, 15.57], [-6.39, 6.39, 15.57], [-6.39, 6.39, 18.54], [-4.25, 12.77, 18.58], [4.2, 8.56, 21.59], [-6.4, 6.36, 21.45], [2.13, 6.39, 6.59], [0.0, 8.52, 6.55], [0.0, 4.26, 9.53], [2.13, 6.39, 9.55], [2.13, 6.39, 12.56], [0.0, 4.26, 12.56], [0.0, 4.26, 15.57], [2.13, 6.39, 15.57], [2.13, 6.39, 18.57], [0.01, 4.26, 18.57], [0.02, 4.27, 21.58], [2.17, 6.38, 21.52], [-2.13, 2.13, 6.59], [-4.26, 4.26, 6.55], [0.0, 8.52, 9.53], [-2.13, 2.13, 9.55], [-2.13, 2.13, 12.56], [0.0, 8.52, 12.56], [0.0, 8.52, 15.57], [-2.13, 2.13, 15.57], [-2.13, 2.13, 18.58], [-0.0, 8.53, 18.59], [0.07, 8.48, 21.62], [-2.13, 2.16, 21.52], [-4.03, 10.94, 33.85], [-1.63, 9.74, 33.56], [2.09, 7.89, 33.58], [-0.69, 6.95, 33.62], [-3.11, 2.16, 33.64], [-2.64, 10.26, 30.77], [3.1, 7.39, 30.78], [-0.45, 7.47, 30.75], [-3.34, 1.68, 30.76], [-0.83, 1.37, 29.31], [1.3, 5.62, 29.3], [-1.2, 5.93, 27.83], [-2.6, 3.23, 27.85], [-1.16, 9.51, 27.75], [1.61, 8.14, 27.85], [-1.16, 6.48, 24.86], [-2.9, 2.79, 24.9], [-2.39, 10.28, 24.26], [2.43, 7.72, 25.0], [-0.04, 8.97, 24.82], [-1.9, 4.55, 33.85], [0.5, 3.35, 33.56], [-4.3, 5.76, 33.58], [-7.08, 4.82, 33.62], [-5.24, 8.55, 33.64], [-0.51, 3.87, 30.77], [-3.29, 5.26, 30.78], [-6.84, 5.34, 30.75], [-5.47, 8.07, 30.76], [-2.96, 7.76, 29.31], [-5.09, 3.49, 29.3], [-3.36, 12.28, 27.85], [-4.68, 9.54, 27.79], [0.98, 3.13, 27.85], [-4.79, 5.99, 27.85], [-7.52, 4.47, 25.03], [-5.15, 9.19, 24.91], [-0.09, 3.69, 25.13], [-3.94, 5.59, 25.06], [-6.28, 6.8, 24.16]], "largest_force_eV_per_A": 0.024}, "notes_on_the_results": {"warnings": ["The interface has rearranged, moving an atom of Au in AuSn₄ by 1.2 Å. The work includes that, and another search could end elsewhere."]}, "run_times": ["structure search with the learned potential PET-MAD and D3 (100 atoms): 156 s on 16 vCPUs (AMD EPYC).", "r²SCAN+rVV10 potentials and edges of a bulk crystal in our DFT code (2 atoms): 4 s on 16 vCPUs (AMD EPYC).", "HSE06 band edges of a bulk crystal in our DFT code (2 atoms): 4 s on 16 vCPUs (AMD EPYC).", "r²SCAN+rVV10 relaxation of a slab in our DFT code, 3 runs (40 to 100 atoms): 23 to 139 s each on 16 vCPUs (AMD EPYC).", "r²SCAN+rVV10 single point of a slab in our DFT code, 3 runs (40 to 100 atoms): 40 to 222 s each on 16 vCPUs (AMD EPYC, Intel Xeon)."]}